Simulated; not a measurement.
{"subject": "a clean grain boundary", "material": "MoSi2 (C11b)", "boundary": "Σ5 (001) twist boundary", "method": "Plane-wave PAW DFT in our DFT code, at 0 K, without vibrations or spin–orbit coupling. The cell is a periodic bicrystal of 120 atoms, with two equivalent boundaries about 16 Å apart. r²SCAN relaxed its atoms (to 0.01 eV/Å, from a shaken start in place of the program's test for saddles) and its third vector, with the other two held at r²SCAN's bulk lattice. The boundary's energy is the bicrystal's excess over the perfect crystal, on the same k-points in the plane. The work of separation is the energy to part one boundary into two faces in the same repeat, so it has no plastic work and no larger reconstruction. The faces are as the cut leaves them, and may keep part of the boundary. r²SCAN relaxed the faces on a coarser mesh, and their energy is on the bicrystal's. The values in PBEsol and RPBE are single points on r²SCAN's structures, scaled evenly to each method's own bulk volume. The bicrystal's mesh has 72 k-points, a Gaussian smearing of 0.15 eV is extrapolated to none, and the smooth cutoff's middle is 450 eV in r²SCAN, 450 eV in PBEsol and 450 eV in RPBE. The search for lower electronic states was on for these energies.", "search": "Potentials only proposed the structures. 909 trials, many with annealing, varied the grains' slide and the boundary's number of atoms, in repeats of up to 2 coincidence cells, at the crystal's own composition. Most ran on the learned potential NEP89, and the learned potential PET-MAD ranked the best. The first two searches, which were independent, ended on the same energy. r²SCAN relaxed 6 candidates, and this is the lowest that ended soundly, or the simplest within 0.003 J/m² plus 0.7% of it. The cut is the weakest that the potential found among 81 flat and wavy ones.", "lab_check": "Our energies of conducting compounds' boundaries have no lab check, as we found no usable measurement.", "our_tests": "These are of samples from all our crystals. Of 62 boundaries searched again, about three times as long and from other seeds, 4 fell by 3 to 5% in energy and no other by over 1%. In 30, grains 1.7 times as thick changed the energy by 1.3% on average (at most 6.5%), and the excess volume by 0.03 Å (10% of its mean). Relaxing 13 again, with no symmetry and the program's own tolerances and test for saddles, left 12 within 0.5%, while one grain of the other transformed. On six, VASP's r²SCAN was within 3% of our DFT code's in the work of separation, and in the energy within 4%, or 0.003 J/m² for a twin of 0.02.", "doubts": ["Its work of separation is an upper bound, as a larger repeat or a further search may find a weaker cut."], "geometry": {"disorientation_deg": 36.9, "lower_grain's_directions": {"x": "[310]", "y": "[-130]"}, "r²SCAN_lattice_constants_A": [3.202, 3.202, 7.818], "in_series": ["twist on (001), at 36.9° (the twist angle)"]}, "boundary_energy_J_m2": {"r²SCAN": 2.357, "PBEsol": 2.352, "RPBE": 2.146}, "work_of_separation_J_m2": {"r²SCAN": 2.57, "PBEsol": 2.91, "RPBE": 2.17}, "agreement": "The methods agree on the sign of the boundary's energy, and span 9% of r²SCAN's value. The methods agree on the sign of the work of separation, and span 29% of r²SCAN's value.", "r²SCAN_form": {"about": "A bond joins unlike atoms within 3.28 Å, so any between like atoms go uncounted. An atom is disturbed if its nearest shells, of twelve or more atoms, lie, as a root mean square, over a tenth of the shortest bond from their places in either grain. A hole's radius is the distance from its middle to the nearest nucleus. Counts are for one boundary.", "excess_volume_A3_per_A2": 0.25, "repeat_in_coincidence_cells": 1, "repeat's_area_A2": 51.3, "the_boundary's_plane_is": "no mirror or glide plane", "disturbed_atoms_per_nm2": 39.0, "net_bonds_missing_per_nm2": 3.9, "bonds_cut_in_separation_per_nm2": 15.6, "shortest_distances_A": {"bicrystal": {"Mo–Mo": 3.15, "Mo–Si": 2.5, "Si–Si": 2.21}, "bulk": {"Mo–Mo": 3.2, "Mo–Si": 2.6, "Si–Si": 2.58}}, "roomiest_hole's_radius_A": {"bicrystal": 2.12, "bulk": 1.73}}, "r²SCAN_sites": {"about": "The 5 most disturbed of the boundary's unlike sites, and then the bulk's.", "columns": ["element", "height_over_the_boundary_A", "in_each_repeat", "bonds", "shortest_bond_A", "mean_bond_A", "voronoi_volume_A3"], "rows": [["Si", 1.1, 2, 4, 2.52, 2.52, 13.8], ["Si", 0.76, 8, 5, 2.5, 2.69, 14.4], ["Mo", 2.05, 2, 9, 2.58, 2.67, 15.4], ["Mo", 2.1, 8, 10, 2.5, 2.63, 13.4], ["Si", 3.45, 2, 5, 2.54, 2.65, 13.2], ["Mo", "bulk", null, 10, 2.6, 2.61, 13.3], ["Si", "bulk", null, 5, 2.6, 2.61, 13.4]]}, "r²SCAN_other_forms": [{"repeat_in_coincidence_cells": 1, "boundary_energy_J_m2": 2.503, "excess_volume_A3_per_A2": 0.41}, {"repeat_in_coincidence_cells": 2, "boundary_energy_J_m2": 2.543, "excess_volume_A3_per_A2": 0.36}], "r²SCAN_structure": {"about": "The relaxed bicrystal, in Cartesian Å. One boundary lies at z = 15.89, and the other at about 0.", "cell": [[5.062, -5.062, 0.0], [5.062, 5.062, 0.0], [-4.05, 0.0, 31.779]], "atoms": ["Si 6.37 2.07 0.76", "Si 4.52 -4.26 0.76", "Si 2.57 0.21 0.76", "Si 5.78 -1.05 0.76", "Si 3.54 3.04 1.10", "Mo 3.54 -2.02 2.05", "Mo 5.62 4.06 2.10", "Mo 4.57 0.96 2.10", "Mo 7.58 0.05 2.10", "Mo 6.53 -3.05 2.10", "Si 4.54 -4.01 3.36", "Si 2.55 -0.04 3.36", "Si 5.53 -1.03 3.36", "Si 6.62 2.04 3.36", "Si 3.54 3.04 3.45", "Si 3.54 -2.03 4.68", "Si 1.51 2.01 4.70", "Si 0.51 -1.00 4.70", "Si 7.58 0.01 4.70", "Si 4.57 1.01 4.70", "Mo 6.58 2.03 5.99", "Mo 4.55 -4.05 5.99", "Mo 2.53 0.00 5.99", "Mo 5.57 -1.01 5.99", "Mo 3.54 3.04 6.00", "Si 1.52 2.02 7.27", "Si 3.54 -2.03 7.27", "Si 0.51 -1.01 7.28", "Si 4.56 1.01 7.28", "Si 7.59 0.00 7.28", "Si 4.55 -4.05 8.61", "Si 5.57 -1.01 8.61", "Si 2.53 0.00 8.61", "Si 6.58 2.03 8.62", "Si 3.55 3.04 8.62", "Mo 1.52 2.02 9.89", "Mo 3.54 -2.03 9.90", "Mo 0.51 -1.01 9.90", "Mo 7.59 0.00 9.90", "Mo 4.56 1.01 9.90", "Si 4.55 -4.06 11.19", "Si 2.54 -0.01 11.19", "Si 5.56 -1.01 11.19", "Si 3.55 3.05 11.19", "Si 6.58 2.03 11.21", "Si 1.52 2.02 12.44", "Si 0.52 -1.05 12.53", "Si 7.58 0.04 12.53", "Si 4.59 1.03 12.52", "Si 3.51 -2.04 12.53", "Mo -0.55 1.00 13.79", "Mo 5.56 -0.96 13.79", "Mo 2.54 -0.05 13.79", "Mo 3.59 3.05 13.79", "Mo 1.52 -3.04 13.84", "Si 1.52 2.02 14.79", "Si 0.55 -0.80 15.13", "Si 7.55 -0.21 15.13", "Si 4.34 1.05 15.13", "Si 3.76 -2.07 15.13", "Si 2.49 -0.80 16.65", "Si 4.34 3.00 16.65", "Si 5.61 -0.21 16.65", "Si 3.76 -4.01 16.65", "Si 1.52 2.02 16.99", "Mo 1.52 -3.04 17.94", "Mo 0.49 -0.05 17.99", "Mo 2.54 4.10 17.99", "Mo 4.51 -2.01 17.99", "Mo 3.59 1.00 17.99", "Si 5.59 0.04 19.25", "Si 4.59 3.02 19.25", "Si 3.51 -4.03 19.25", "Si 2.51 -1.05 19.25", "Si 1.52 2.02 19.34", "Si 1.52 -3.04 20.57", "Si 4.55 -2.01 20.59", "Si 0.49 -0.01 20.59", "Si 3.55 1.00 20.59", "Si 2.54 4.05 20.59", "Mo 5.57 0.00 21.88", "Mo -1.52 1.01 21.88", "Mo -0.51 -2.03 21.88", "Mo 2.53 -1.01 21.88", "Mo 1.52 2.02 21.89", "Si 4.55 -2.02 23.16", "Si 1.52 -3.04 23.16", "Si 0.50 0.00 23.17", "Si 3.55 1.01 23.17", "Si 2.53 4.05 23.17", "Si 5.57 0.00 24.50", "Si 2.53 -1.01 24.50", "Si -1.52 1.01 24.50", "Si -0.51 -2.03 24.50", "Si 1.52 2.02 24.51", "Mo 4.56 -2.02 25.78", "Mo 0.50 0.00 25.79", "Mo 2.53 4.05 25.79", "Mo 1.52 -3.04 25.79", "Mo 3.55 1.01 25.79", "Si 5.58 0.01 27.08", "Si 2.53 -1.00 27.08", "Si -1.53 1.01 27.08", "Si 1.52 2.01 27.08", "Si -0.51 -2.03 27.10", "Si -0.51 3.04 28.33", "Si 0.49 -0.04 28.41", "Si -2.49 -1.03 28.41", "Si 3.56 1.05 28.41", "Si 1.48 -3.02 28.41", "Mo 5.58 0.05 29.68", "Mo -1.53 0.96 29.68", "Mo 1.57 2.01 29.68", "Mo 2.48 -1.00 29.68", "Mo -0.51 -2.02 29.73", "Si -0.51 3.04 30.68", "Si 3.58 0.80 31.02", "Si 1.73 -3.00 31.02", "Si -2.74 -1.05 31.02", "Si 0.47 0.21 31.02"]}, "run_times": ["search for the boundary's low forms, on the learned potential NEP89 (in LAMMPS) and the learned potential PET-MAD, 2 runs: 1,133 to 1,170 s each on 16 vCPUs (AMD EPYC).", "r²SCAN relaxation of the bulk, in our DFT code (3 atoms): 138 s on 16 vCPUs (AMD EPYC).", "r²SCAN relaxation of one form of the boundary, with single points of it and of the perfect crystal, in our DFT code, 4 runs (114 to 120 atoms): 411 to 621 s each on 16 vCPUs (AMD EPYC).", "r²SCAN relaxation of one form of the boundary, with single points of it and of the perfect crystal, in our DFT code, 2 runs (192 to 252 atoms): 313 to 741 s each on 32 vCPUs (AMD EPYC).", "r²SCAN single points of the bicrystal and the perfect crystal, in our DFT code, 3 runs (120 to 252 atoms): 379 to 3,576 s each on 32 vCPUs (AMD EPYC).", "search for the weakest cut, on the learned potential PET-MAD (120 atoms): 70 s on 16 vCPUs (Intel Xeon).", "r²SCAN relaxation and single point of the cleaved cell, in our DFT code (120 atoms): 411 s on 32 vCPUs (AMD EPYC).", "PBEsol relaxation of the bulk, in our DFT code (3 atoms): 99 s on 16 vCPUs (AMD EPYC).", "PBEsol single points of the bicrystal and the perfect crystal, in our DFT code (120 atoms): 353 s on 16 vCPUs (AMD EPYC).", "PBEsol single point of the cleaved cell, in our DFT code (120 atoms): 228 s on 32 vCPUs (Intel Xeon).", "RPBE relaxation of the bulk, in our DFT code (3 atoms): 151 s on 16 vCPUs (AMD EPYC).", "RPBE single points of the bicrystal and the perfect crystal, in our DFT code (120 atoms): 341 s on 16 vCPUs (AMD EPYC).", "RPBE single point of the cleaved cell, in our DFT code (120 atoms): 148 s on 32 vCPUs (AMD EPYC)."]}